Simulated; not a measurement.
{"property": "local vibrational modes of a defect", "host": "bixbyite In₂O₃", "formula": "In2O3", "defect": "Na on a site of In", "symbol": "Na_In", "charge": "-2", "space_group_of_the_host": "Ia-3", "series": ["Local modes of an atom on a site of In in bixbyite In₂O₃", "Local modes of Na_In in bixbyite In₂O₃, by charge", "Local modes of Na_In(-2) across hosts"], "method": "Every value is calculated by DFT, and not measured, in the plane-wave PAW program VASP 6.6.1, and is in the meta-GGA r²SCAN unless it's under another method's name. The cell has 80 sites, on the lattice of r²SCAN in our DFT code, with one mean-value k-point, a cutoff of 500 eV and the PAW files In_d, Na_pv and O_GW_new. Its charge has a uniform background, and its forces no correction for that. Each run began with a rough one in PBEsol, from neutral atoms, whose mismatch in charge can set off a BRMIX warning there. The form and spin that it starts from were the lowest at this charge in HSE06, in a search of many sites, shapes and spins in our DFT code, in which this charge is stable for some Fermi levels. That leaves out states whose carrier spreads into the host's bands. Such a search misses a lower form in about 4% of cases. r²SCAN relaxed that start, and moved the light atom (Na#1) by ±0.02 Å along three axes. The other force constants began as the perfect supercell's in r²SCAN, with guessed springs for new bonds. Those that a local mode needs were then calculated, by further moves along it, until at least 95% of it lay along calculated moves. That analysis is by our own code. To compare methods, the screened hybrid HSE06 and the GGAs PBEsol and RPBE were each set to relax the defect in that cell, and to move it there along the highest of those modes, up to three (only the highest of a degenerate set), allowing for a small change in their shape. All keep that one lattice. Each method's own would change its values. There is no dispersion term, spin–orbit coupling, temperature or zero-point expansion of the lattice.", "lab_check": "For modes of heavier atoms, r²SCAN passed a check against 45 measured lines in semiconductors, with none in an oxide. It found no mode for one. Its harmonic values of the rest were 2.0% off on average and 9% at worst, and its changes between defects in one host were 8% off, with the right sign in 269 of the 270 that were over 3%. HSE06 was about 2% off, and PBEsol and RPBE 3 to 4% too low. Over both H and heavier atoms, 45 isotope shifts were 4.6% off. Most of the measured lines were read in abstracts, reviews and tables, and no mode in a gap of the host's bands was among them.", "known_error": "In 95 defects in oxides, nitrides and other crystals with wide gaps, a cell of about twice this size changed local modes by 0.5% on average and 2.6% at most, but for one that relaxed otherwise. A 2×2×2 k-mesh changed those of about 120 defects by 0.2% on average and 3% at most. Harder PAW files at 950 eV changed 115 defects' modes by 0.5% on average and 7% at most. Moving every atom changed three defects' by at most 0.2%. A mode near a band's edge can count as local in one cell and not in another, and one can be missed if it's weakly localised, above all in a gap, or if it lies mostly on a displaced neighbour. Under 1,000 cm⁻¹ HSE06's values, which come from its forces, are now and then rough. ", "definitions": "A local mode here lies outside the perfect crystal's phonon bands (over 1% above their top, or in a gap and 2.5% clear of them), and has at least 30% of its kinetic energy on the light atoms and their neighbours. The defect's other atoms may have modes of their own, which are given apart, and only where they were calculated and lie over 2% above the bands. The point group is that of the atoms within about 3 Å of the defect, to 0.05 Å. Modes that it makes degenerate are given as one, at their mean, since the cell's shape and its k-points can split them, and can lower the point group too. Wavenumbers are harmonic unless they're called anharmonic, and are for each element's commonest isotope. Whether a mode shows in infrared absorption or Raman scattering isn't calculated. A light atom's force constants and own wavenumbers are with every other atom held, along its three principal axes, and aren't lines of a spectrum. Its quartiles are those of the wavenumbers among which its kinetic energy along that axis is shared once all atoms move. Inside the host's bands these are rough, since they rest mostly on the perfect crystal's force constants, and are no sharp lines. A small v is a vacancy.", "notes": ["The perfect host's force constants were calculated with the PAW file In_d_GW in place of In_d."], "structure_in_r²SCAN": {"shape": "One Na lies on a 6-fold site of In, with 6 O at 2.33 Å.", "point_group": "S6", "atoms_Å": {"Na#1": "0.000 0.000 0.000", "O#2": "1.075 -1.515 -1.410", "O#3": "1.514 1.410 -1.076", "O#4": "-1.075 1.515 1.410", "O#5": "-1.514 -1.410 1.077", "O#6": "-1.410 1.077 -1.515", "O#7": "1.410 -1.077 1.515"}, "largest_force_left_eV/Å": 0.008}, "electrons_in_r²SCAN": {"net_spin_μB": 0, "least_gap_within_one_spin_at_the_k_point_eV": 2.53, "energies_of_other_net_spins_above_it_unrelaxed_eV": {"2 μB": 2.55}}, "top_of_the_host's_phonon_bands_in_r²SCAN": "628 cm⁻¹, from the force constants of a perfect cell of 160 sites. Those lack the long-range field of the longest longitudinal optical waves, which may lie higher, or in a gap. Without that field a gap among the optical bands can also close, and a mode in it then isn't listed.", "local_modes": [{"r²SCAN_wavenumber_cm⁻¹": 273, "degeneracy": 2, "split_in_this_cell_into_cm⁻¹": [273, 273], "lies": "in the gap between the host's phonon bands, from 259 to 290 cm⁻¹, but so near them that the longest longitudinal optical waves, which the cell lacks, may reach it", "shares_of_its_kinetic_energy": {"Na#1": 0.5}, "by_method_cm⁻¹": {"r²SCAN": 273, "HSE06": 263, "PBEsol": 262, "RPBE": 287}, "methods'_range_as_%_of_their_mean": 9.0}], "light_atoms_in_r²SCAN": [{"atom": "Na#1", "neighbours_Å": {"O#5": 2.332, "O#3": 2.332, "O#4": 2.332, "O#2": 2.332, "O#6": 2.333, "O#7": 2.334}, "principal_axes": [{"axis": "0.22 0.57 -0.79", "force_constant_eV/Å²": 5.92, "own_wavenumber_cm⁻¹": 265, "quartiles_cm⁻¹": [250, 270, 270]}, {"axis": "0.78 -0.59 -0.20", "force_constant_eV/Å²": 5.91, "own_wavenumber_cm⁻¹": 264, "quartiles_cm⁻¹": [250, 270, 270]}, {"axis": "-0.58 -0.58 -0.57", "force_constant_eV/Å²": 3.1, "own_wavenumber_cm⁻¹": 192, "quartiles_cm⁻¹": [170, 180, 200]}]}], "bonds_by_method_Å": {"mean from Na#1 to O#5, O#3, O#4, O#2, O#6 and O#7": {"r²SCAN": 2.333, "HSE06": 2.353, "PBEsol": 2.332, "RPBE": 2.308}}, "host_crystal": {"primitive_cell_Å": ["5.0785 5.0785 5.0785", "5.0785 -5.0785 -5.0785", "-5.0785 5.0785 -5.0785"], "supercell_matrices": {"80 sites": [[1, 0, 1], [0, 1, 1], [-1, -1, 0]]}}, "run_times": ["r²SCAN relaxation, force constants and local modes, in VASP, in the small cell (80 atoms): 5,682 s on 16 vCPUs (Intel Xeon).", "HSE06 relaxation and displacements, in VASP, in the small cell (80 atoms): 2,290 s on 32 vCPUs (Intel Xeon).", "PBEsol relaxation and displacements, in VASP, in the small cell (80 atoms): 272 s on 16 vCPUs (AMD EPYC).", "RPBE relaxation and displacements, in VASP, in the small cell (80 atoms): 425 s on 16 vCPUs (AMD EPYC).", "r²SCAN single point at another spin, in VASP, in the small cell (80 atoms): 177 s on 16 vCPUs (AMD EPYC)."]}